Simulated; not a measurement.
{"material": "Pbcn W₂C(010) on Pnma BaCO₃(100)", "family": "metals on semiconductors and insulators", "design": {"substrate": "BaCO3", "film": "W2C", "fit": 1}, "method": "One abrupt interface between two stoichiometric slabs in vacuum, at 0 K, with the film strained to the substrate. Indices are on the axes of each space group's standard setting. Each crystal was relaxed beforehand in r²SCAN+rVV10 in VASP. The learned potential PET-MAD ranked its faces and endings, and with D3 chose the arrangement, and but for magnetic metals and some other magnets set the film's thinning and inner displacements and each slab's far face, which DFT holds as they are. r²SCAN+rVV10 in our DFT code (PAW, 480 eV, dipole correction) relaxed up to 6 Å on each side of the interface, and the same atoms of each slab alone, for up to three pairs of endings. The values are those of the pair with the highest work of separation less the cost of its two cuts, which is the potential's less what the bare slabs gain in DFT. Band edges are those of the unstrained bulk crystals in HSE06, plus any spin–orbit shift from r²SCAN in VASP, lined up by the atoms' potentials in each slab's middle, and followed to the interface along any field there.", "check_against_measurements": {"summary": "The barriers were compared with published measurements on 249 pairs, whatever face was measured and with a pair's two barriers related by its measured gap, and were 0.45 eV off for electrons and 0.53 for holes (root mean square), with the largest misses on wide gaps. Their differences between two substrates under one metal beat predicting none, though for electrons only narrowly without the gaps of over 5 eV, but those between two metals on one substrate didn't: they were 0.44 eV off against 0.38, though 70% of those measured at 0.2 eV or more had the right sign. The works were compared with those of 62 pairs, mostly from liquid drops on ceramics or glass and then raised by 28% (the median by which the solid metals' calculated surface energies exceed their liquids' measured surface tensions), and were 0.76 J/m² too high on average, most of all on nitrides, SiC and diamond, and their differences were worse than predicting none (1.04 against 0.54 J/m²). The dipole is unchecked. Where two metals' barriers were calculated to differ by 0.65 eV or more, the measured difference was typically a third of that, so a ranking of metals is the calculation's, and may not hold in real contacts. The 25 electron barriers that were calculated at 0.6 eV or less, with 1.5 eV or more for holes, were 0.5 eV too low on average. About a fifth of the library was added after this comparison: most of its magnets, ordered alloys and semimetals, every crystal of over 24 atoms, and those with Pr, Nd or a noble gas. Eleven electron barriers with those metals, seven of them Cr's, were then 0.77 eV off, or 0.43 without Cr on BN, which was 2.2 eV too low. Three more were stopped unfinished.", "properties": {"electron barrier": {"bar": "missed, with an error in a change of substrate of 0.63 eV, against a bar of 0.40 and 1.31 for predicting no change", "least_change_taken_as_resolved": "0.65 eV"}, "hole barrier": {"bar": "missed, with an error in a change of substrate of 0.80 eV, against a bar of 0.40 and 1.71 for predicting no change", "least_change_taken_as_resolved": "0.8 eV"}}, "failed": {"a barrier's change between two metals on one substrate": "an error of 0.44 eV, against a bar of 0.40 and 0.38 for predicting no change", "work of separation": "an error in a change of 1.04 J/m², against a bar of 0.45 and 0.54 for predicting no change"}}, "known_limit": "Against measurements of liquid metals on crystals with a gap, this method's works of separation did worse than predicting no change. They are those of ideal, clean faces, and can be many times the measured ones, above all on diamond, SiC and nitrides.", "warnings": ["Nothing tests how far the two crystals would react in time, or whether this interface could be grown. Other faces, endings or oxygen contents can give very different values."], "caution": "Some of these results are doubtful; see the notes after them.", "substrate": {"formula": "BaCO3", "space_group": "Pnma", "lattice_lengths_A": [6.271, 5.323, 8.919], "face": "(100)", "cells_in_the_ending": 1, "outer_planes_before_relaxing": "CO₃, Ba₂ at 1.0 Å, CO₃ at 2.1 Å", "on_the_relaxed_bare_face": "each element's outermost atom lies at a depth of 0.0 Å for C, 0.0 Å for O and 0.9 Å for Ba", "hse06_gap_eV": 6.26, "r2scan_rvv10_gap_without_spin_orbit_coupling_eV": 4.91, "spin_orbit_coupling_included": true, "bare_ionisation_energy_eV": 6.85, "bare_electron_affinity_eV": 0.58}, "film": {"formula": "W2C", "space_group": "Pbcn", "lattice_lengths_A": [4.705, 6.063, 5.194], "face": "(010)", "cells_in_the_ending": 1, "outer_planes_before_relaxing": "W₂C, W₂C at 1.6 Å", "on_the_relaxed_bare_face": "each element's outermost atom lies at a depth of 0.0 Å for C and 0.3 Å for W", "note": "The lattice lengths are the unstrained crystal's, and the bare levels the strained film's.", "bare_work_function_eV": 4.81}, "fit": "4 cells of W₂C(010) on 2 of BaCO₃(100), with [20-1] along [011], in 94.9 Å² and 216 atoms; the film is strained by +0.6% and −3.4% in the plane and +1.6% along its normal", "values": {"electron_barrier_eV": 2.5, "hole_barrier_eV": 3.76, "work_of_separation_J_per_m2": 1.42, "shortest_distance_across_A": 1.93, "interface_dipole_eV": 1.73}, "standard_errors": {}, "definitions": {"electron_barrier_eV": "The substrate's conduction edge less the Fermi level.", "hole_barrier_eV": "The Fermi level less the substrate's valence edge.", "work_of_separation_J_per_m2": "The energy to part the interface into two relaxed slabs, with the film still strained.", "shortest_distance_across_A": "The shortest distance between an atom of the substrate and one of the film.", "interface_dipole_eV": "How far joining raises the film's levels against the substrate's, from where a common vacuum level puts them."}, "search": ["the learned potential PET-MAD, with D3's dispersion, relaxed 32 placings of 2 pairs of endings, and has a work of separation of 1.38 J/m² for this one", "BaCO₃ ends, before relaxing and in one cell of its face, in CO₃, Ba₂ at 1.0 Å, CO₃ at 2.1 Å", "W₂C ends, before relaxing and in one cell of its face, in W₂C, W₂C at 1.6 Å"], "other_endings": ["in the same DFT with W₂C ending in W₂C, W₂C at 1.5 Å, which ranks 0.31 J/m² behind: electron barrier 2.43 eV, hole barrier 3.84 eV, dipole +1.49 eV and work of separation 1.17 J/m², with a bare work function of 4.50 eV for W₂C and W–O nearest across (its joined cell's furthest atom, of O, moved 0.80 Å)"], "bonding": "shortest distance across 1.93 Å (W–O, the film's atom first); contacts within 1.17 times their covalent radii and 0.7 Å of both atoms' shortest: W–O 6.3 per nm² at 1.93–2.50 Å, W–C 2.1 per nm² at 2.05–2.31 Å, C–Ba 2.1 per nm² at 3.02–3.10 Å, W–Ba 2.1 per nm² at 3.55–3.90 Å", "structure": {"cell_A": [[5.323, 8.919, 0.0], [-5.323, 8.919, 0.0], [0.0, 0.0, 44.8]], "symbols": "O O C O Ba Ba O C O O O O C O Ba Ba O C O O C O O O Ba Ba O C O O O O C O Ba Ba O C O O O O C O Ba Ba O C O O C O O O Ba Ba O C O O O O C O Ba Ba O C O O O O C O Ba Ba O C O O C O O O Ba Ba O C O O O O C O Ba Ba O C O O O O C O Ba Ba O C O O C O O O Ba Ba O C O O C W W W W C C W W W W C C W W W W C C W W W W C C W W W W C C W W W W C C W W W W C C W W W W C C W W W W C C W W W W C C W W W W C C W W W W C C W W W W C C W W W W C C W W W W C C W W W W C", "substrate_atoms": 120, "positions_from_the_learned_potential_A": [[0.22, 1.58, 7.07], [-2.88, 10.5, 7.1], [1.33, 2.24, 7.05], [1.34, 3.52, 7.07], [1.33, 8.27, 8.02], [-1.33, 12.5, 7.92], [3.99, 8.02, 8.91], [3.99, 6.72, 8.92], [-0.22, 15.01, 8.9], [2.87, 6.09, 8.89], [0.22, 2.82, 10.11], [-2.87, 11.74, 10.11], [-3.99, 11.1, 10.11], [-3.99, 9.81, 10.15], [1.33, 5.2, 11.03], [-1.33, 9.66, 11.13], [-1.33, 14.26, 12.09], [-1.33, 15.55, 12.13], [-0.21, 16.2, 12.13], [2.87, 7.28, 12.13], [1.33, 2.28, 13.19], [0.21, 1.63, 13.19], [-2.87, 10.55, 13.19], [1.33, 3.58, 13.24], [1.33, 8.17, 14.21], [-1.33, 12.63, 14.26], [3.99, 8.04, 15.22], [3.99, 6.74, 15.27], [-0.21, 15.01, 15.27], [2.87, 6.09, 15.27], [0.21, 2.82, 16.33], [-2.87, 11.74, 16.33], [-3.99, 11.1, 16.33], [-3.99, 9.8, 16.38], [1.33, 5.21, 17.34], [-1.33, 9.67, 17.39], [-1.33, 14.26, 18.36], [-1.33, 15.55, 18.41], [-0.21, 16.2, 18.41], [2.87, 7.28, 18.41], [0.21, 1.63, 19.46], [-2.87, 10.55, 19.46], [1.33, 2.28, 19.46], [1.33, 3.57, 19.54], [1.34, 8.17, 20.45], [-1.36, 12.62, 20.48], [3.98, 8.02, 21.44], [3.98, 6.73, 21.54], [-0.24, 14.99, 21.39], [2.88, 6.09, 21.76], [-3.97, 11.11, 22.7], [0.23, 2.83, 22.67], [-2.86, 11.76, 22.73], [-3.97, 9.82, 22.73], [1.24, 5.19, 23.74], [-1.34, 9.66, 23.76], [-0.64, 14.33, 25.19], [-1.01, 15.52, 24.73], [-0.22, 16.16, 24.01], [3.12, 7.03, 24.98], [0.22, 10.5, 7.07], [2.45, 10.5, 7.1], [1.33, 11.16, 7.05], [1.34, 12.44, 7.07], [-4.0, 8.27, 8.02], [-1.33, 3.58, 7.92], [-1.33, 8.02, 8.91], [-1.33, 6.72, 8.92], [-0.22, 6.09, 8.9], [-2.45, 6.09, 8.89], [0.22, 11.74, 10.11], [2.45, 11.74, 10.11], [1.33, 11.1, 10.11], [1.33, 9.81, 10.15], [1.33, 14.12, 11.03], [3.99, 9.66, 11.13], [-1.33, 5.34, 12.09], [-1.33, 6.64, 12.13], [-0.21, 7.28, 12.13], [-2.45, 7.28, 12.13], [1.33, 11.2, 13.19], [0.21, 10.55, 13.19], [2.45, 10.55, 13.19], [1.33, 12.49, 13.24], [-3.99, 8.17, 14.21], [-1.33, 3.71, 14.26], [-1.33, 8.04, 15.22], [-1.33, 6.74, 15.27], [-0.21, 6.09, 15.27], [-2.45, 6.09, 15.27], [0.21, 11.74, 16.33], [2.45, 11.74, 16.33], [1.33, 11.1, 16.33], [1.33, 9.8, 16.38], [1.33, 14.13, 17.34], [3.99, 9.67, 17.39], [-1.33, 5.34, 18.36], [-1.33, 6.64, 18.41], [-0.21, 7.28, 18.41], [-2.45, 7.28, 18.41], [0.21, 10.55, 19.46], [2.45, 10.55, 19.46], [1.33, 11.2, 19.46], [1.33, 12.49, 19.55], [-3.99, 8.19, 20.43], [-1.3, 3.71, 20.46], [-1.31, 8.05, 21.6], [-1.3, 6.77, 21.6], [-0.19, 6.12, 21.66], [-2.42, 6.12, 21.48], [1.32, 11.0, 22.65], [0.21, 11.66, 22.64], [2.44, 11.63, 22.55], [1.31, 9.73, 22.8], [1.38, 14.02, 23.33], [4.02, 9.65, 23.6], [-1.5, 5.12, 24.6], [-1.94, 6.15, 25.31], [0.57, 7.28, 25.39], [-2.06, 7.35, 24.87], [0.51, 7.27, 37.75], [0.48, 9.23, 37.48], [-2.11, 9.77, 37.48], [1.94, 7.06, 36.08], [-0.91, 7.48, 36.08], [1.18, 10.62, 36.08], [2.51, 8.39, 34.55], [-2.24, 9.71, 34.54], [0.61, 9.29, 34.54], [-0.96, 7.44, 33.0], [1.98, 7.1, 33.0], [-0.82, 9.5, 32.98], [0.51, 7.27, 31.47], [0.64, 9.33, 31.46], [-2.28, 9.68, 31.47], [1.93, 7.05, 29.91], [-0.9, 7.47, 29.89], [1.17, 10.61, 29.91], [2.49, 8.34, 28.37], [-2.24, 9.68, 28.37], [0.6, 9.27, 28.38], [-0.81, 7.47, 26.83], [1.89, 7.05, 26.83], [-0.78, 9.49, 26.73], [-2.15, 11.73, 37.75], [-2.18, 13.69, 37.48], [0.55, 5.31, 37.48], [-0.72, 11.52, 36.08], [1.75, 3.02, 36.08], [-1.48, 15.08, 36.08], [-0.15, 12.85, 34.55], [0.42, 5.26, 34.54], [-2.06, 13.75, 34.54], [1.7, 2.98, 33.0], [-0.68, 11.56, 33.0], [1.84, 5.05, 32.98], [-2.15, 11.73, 31.49], [-2.02, 13.79, 31.47], [0.37, 5.21, 31.47], [-0.72, 11.52, 29.93], [1.75, 3.03, 29.94], [-1.49, 15.07, 29.93], [-0.14, 12.87, 28.41], [0.44, 5.26, 28.37], [-2.06, 13.76, 28.41], [-3.45, 11.98, 27.02], [-0.86, 11.44, 27.05], [1.85, 5.02, 26.75], [4.5, 9.5, 37.75], [-0.85, 2.55, 37.48], [1.88, 12.0, 37.48], [-4.71, 9.29, 36.08], [3.08, 9.71, 36.08], [-0.15, 3.93, 36.08], [-4.15, 10.62, 34.55], [1.75, 11.94, 34.54], [-0.73, 2.6, 34.54], [3.03, 9.67, 33.0], [-4.68, 9.33, 33.0], [3.17, 11.73, 32.98], [4.49, 9.51, 31.48], [-0.69, 2.64, 31.45], [1.71, 11.9, 31.47], [-4.71, 9.29, 29.95], [3.07, 9.7, 29.92], [-0.16, 3.95, 29.9], [-4.14, 10.62, 28.44], [1.74, 11.94, 28.39], [-0.72, 2.62, 28.39], [3.23, 9.79, 27.05], [-4.82, 9.25, 27.03], [3.11, 11.73, 26.74], [1.84, 13.96, 37.75], [-3.51, 7.0, 37.48], [-0.78, 16.46, 37.48], [-2.05, 4.83, 36.08], [0.42, 14.17, 36.08], [-2.82, 8.39, 36.08], [-1.48, 6.16, 34.55], [4.41, 7.48, 34.54], [-3.39, 7.06, 34.54], [0.37, 14.13, 33.0], [-2.01, 4.87, 33.0], [0.51, 16.19, 32.98], [1.85, 13.96, 31.48], [-3.34, 7.1, 31.48], [4.36, 7.45, 31.48], [-2.06, 4.83, 29.9], [0.42, 14.18, 29.94], [-2.8, 8.39, 29.93], [-1.49, 6.15, 28.33], [4.42, 7.48, 28.43], [-3.39, 7.05, 28.45], [0.47, 14.21, 26.95], [-2.17, 4.83, 26.86], [0.57, 16.21, 26.84]], "relaxed_positions_A": [[0.22, 1.58, 7.07], [-2.88, 10.5, 7.1], [1.33, 2.24, 7.05], [1.34, 3.52, 7.07], [1.33, 8.27, 8.02], [-1.33, 12.5, 7.92], [3.99, 8.02, 8.91], [3.99, 6.72, 8.92], [-0.22, 15.01, 8.9], [2.87, 6.09, 8.89], [0.22, 2.82, 10.11], [-2.87, 11.74, 10.11], [-3.99, 11.1, 10.11], [-3.99, 9.81, 10.15], [1.33, 5.2, 11.03], [-1.33, 9.66, 11.13], [-1.33, 14.26, 12.09], [-1.33, 15.55, 12.13], [-0.21, 16.2, 12.13], [2.87, 7.28, 12.13], [1.33, 2.28, 13.19], [0.21, 1.63, 13.19], [-2.87, 10.55, 13.19], [1.33, 3.58, 13.24], [1.33, 8.17, 14.21], [-1.33, 12.63, 14.26], [3.99, 8.04, 15.22], [3.99, 6.74, 15.27], [-0.21, 15.01, 15.27], [2.87, 6.09, 15.27], [0.21, 2.82, 16.33], [-2.87, 11.74, 16.33], [-3.99, 11.1, 16.33], [-3.99, 9.8, 16.38], [1.33, 5.21, 17.34], [-1.33, 9.67, 17.39], [-1.33, 14.26, 18.36], [-1.33, 15.55, 18.41], [-0.21, 16.2, 18.41], [2.87, 7.28, 18.41], [0.21, 1.63, 19.46], [-2.87, 10.55, 19.46], [1.33, 2.28, 19.46], [1.33, 3.57, 19.52], [1.33, 8.16, 20.49], [-1.36, 12.61, 20.54], [3.98, 8.0, 21.37], [3.99, 6.72, 21.51], [-0.23, 14.98, 21.36], [2.89, 6.09, 21.74], [-4.0, 11.13, 22.64], [0.19, 2.84, 22.64], [-2.9, 11.78, 22.67], [-4.0, 9.83, 22.66], [1.21, 5.22, 23.77], [-1.4, 9.67, 23.81], [-0.62, 14.35, 25.21], [-1.02, 15.5, 24.72], [-0.28, 16.13, 23.93], [3.1, 7.01, 24.97], [0.22, 10.5, 7.07], [2.45, 10.5, 7.1], [1.33, 11.16, 7.05], [1.34, 12.44, 7.07], [-4.0, 8.27, 8.02], [-1.33, 3.58, 7.92], [-1.33, 8.02, 8.91], [-1.33, 6.72, 8.92], [-0.22, 6.09, 8.9], [-2.45, 6.09, 8.89], [0.22, 11.74, 10.11], [2.45, 11.74, 10.11], [1.33, 11.1, 10.11], [1.33, 9.81, 10.15], [1.33, 14.12, 11.03], [3.99, 9.66, 11.13], [-1.33, 5.34, 12.09], [-1.33, 6.64, 12.13], [-0.21, 7.28, 12.13], [-2.45, 7.28, 12.13], [1.33, 11.2, 13.19], [0.21, 10.55, 13.19], [2.45, 10.55, 13.19], [1.33, 12.49, 13.24], [-3.99, 8.17, 14.21], [-1.33, 3.71, 14.26], [-1.33, 8.04, 15.22], [-1.33, 6.74, 15.27], [-0.21, 6.09, 15.27], [-2.45, 6.09, 15.27], [0.21, 11.74, 16.33], [2.45, 11.74, 16.33], [1.33, 11.1, 16.33], [1.33, 9.8, 16.38], [1.33, 14.13, 17.34], [3.99, 9.67, 17.39], [-1.33, 5.34, 18.36], [-1.33, 6.64, 18.41], [-0.21, 7.28, 18.41], [-2.45, 7.28, 18.41], [0.21, 10.55, 19.46], [2.45, 10.55, 19.46], [1.33, 11.2, 19.46], [1.33, 12.49, 19.52], [-4.0, 8.18, 20.48], [-1.31, 3.71, 20.52], [-1.32, 8.05, 21.58], [-1.31, 6.76, 21.57], [-0.2, 6.11, 21.59], [-2.43, 6.11, 21.48], [1.29, 11.0, 22.61], [0.19, 11.66, 22.63], [2.41, 11.63, 22.5], [1.28, 9.72, 22.75], [1.4, 14.02, 23.42], [4.0, 9.64, 23.58], [-1.44, 5.21, 24.52], [-1.89, 6.16, 25.32], [0.6, 7.32, 25.39], [-2.03, 7.39, 24.93], [0.53, 7.29, 37.77], [0.5, 9.25, 37.5], [-2.09, 9.78, 37.5], [1.96, 7.07, 36.1], [-0.89, 7.5, 36.1], [1.2, 10.63, 36.1], [2.53, 8.4, 34.57], [-2.22, 9.73, 34.56], [0.62, 9.31, 34.56], [-0.94, 7.46, 33.02], [2.0, 7.12, 33.02], [-0.8, 9.52, 33.0], [0.53, 7.29, 31.5], [0.67, 9.34, 31.51], [-2.26, 9.69, 31.51], [1.96, 7.06, 29.91], [-0.89, 7.52, 29.91], [1.19, 10.63, 29.94], [2.52, 8.37, 28.34], [-2.21, 9.73, 28.4], [0.63, 9.25, 28.47], [-0.79, 7.5, 26.85], [1.86, 7.03, 26.81], [-0.69, 9.52, 26.75], [-2.13, 11.75, 37.77], [-2.16, 13.71, 37.5], [0.57, 5.32, 37.5], [-0.7, 11.53, 36.1], [1.77, 3.04, 36.1], [-1.47, 15.09, 36.1], [-0.14, 12.86, 34.57], [0.44, 5.27, 34.56], [-2.04, 13.76, 34.56], [1.72, 3.0, 33.02], [-0.66, 11.58, 33.02], [1.86, 5.06, 33.0], [-2.13, 11.75, 31.52], [-1.99, 13.8, 31.52], [0.39, 5.24, 31.5], [-0.7, 11.53, 29.94], [1.76, 3.06, 29.96], [-1.47, 15.1, 29.95], [-0.14, 12.89, 28.39], [0.44, 5.29, 28.45], [-2.05, 13.74, 28.46], [-3.4, 11.96, 27.03], [-0.87, 11.46, 27.04], [1.86, 5.03, 26.79], [4.52, 9.52, 37.77], [-0.83, 2.56, 37.5], [1.9, 12.01, 37.5], [-4.7, 9.3, 36.1], [3.1, 9.73, 36.1], [-0.13, 3.94, 36.1], [-4.13, 10.63, 34.57], [1.77, 11.96, 34.56], [-0.71, 2.62, 34.56], [3.05, 9.69, 33.02], [-4.66, 9.35, 33.02], [3.19, 11.75, 33.0], [4.52, 9.52, 31.51], [-0.67, 2.66, 31.51], [1.72, 11.93, 31.51], [-4.69, 9.29, 29.95], [3.08, 9.73, 29.94], [-0.14, 3.94, 29.93], [-4.13, 10.63, 28.45], [1.74, 11.99, 28.44], [-0.72, 2.6, 28.41], [3.28, 9.82, 27.05], [-4.83, 9.3, 27.01], [3.09, 11.76, 26.75], [1.86, 13.98, 37.77], [-3.49, 7.02, 37.5], [-0.76, 16.47, 37.5], [-2.03, 4.84, 36.1], [0.44, 14.19, 36.1], [-2.8, 8.4, 36.1], [-1.47, 6.17, 34.57], [4.43, 7.5, 34.56], [-3.37, 7.08, 34.56], [0.39, 14.15, 33.02], [-1.99, 4.89, 33.02], [0.53, 16.21, 33.0], [1.87, 13.98, 31.5], [-3.32, 7.11, 31.51], [4.38, 7.47, 31.52], [-2.04, 4.83, 29.9], [0.43, 14.21, 29.94], [-2.78, 8.41, 29.95], [-1.47, 6.18, 28.34], [4.44, 7.52, 28.44], [-3.37, 7.06, 28.48], [0.51, 14.25, 26.97], [-2.18, 4.86, 26.87], [0.6, 16.25, 26.81]], "largest_force_eV_per_A": 0.042}, "notes_on_the_results": {"warnings": ["The crystals have begun to react or mix, and the values include that. These atoms have lost at least half of their shortest bonds to their own crystal, and are bonded to the other: 1 O of BaCO₃ (from C to W)."]}, "run_times": ["structure search with the learned potential PET-MAD and D3 (216 atoms): 839 s on 16 vCPUs (AMD EPYC).", "r²SCAN+rVV10 potentials and edges of a bulk crystal in our DFT code (20 atoms): 6 s on 16 vCPUs (AMD EPYC).", "HSE06 band edges of a bulk crystal in our DFT code (20 atoms): 8 s on 16 vCPUs (AMD EPYC).", "r²SCAN+rVV10 relaxation of a slab in our DFT code, 5 runs (96 to 216 atoms): 60 to 860 s each on 16 vCPUs (AMD EPYC).", "r²SCAN+rVV10 single point of a slab in our DFT code, 2 runs (216 atoms): 222 to 287 s each on 60 vCPUs (AMD EPYC, Intel Xeon).", "r²SCAN+rVV10 single point of a slab in our DFT code, 3 runs (96 to 120 atoms): 103 to 159 s each on 16 vCPUs (AMD EPYC)."]}